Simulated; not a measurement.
{"reaction": "SiH(N(CH3)2)3 + PH3 → CH3N(CH3)SiH(PH2)N(CH3)CH3 + HN(CH3)2", "what": "Protolysis in the gas: the PH2 of PH3 takes the place of N(CH3)2 on Si, and that leaves with its H.", "about": "One reaction of two uncharged molecules in the gas. The first is a precursor for atomic layer or chemical vapour deposition, a fragment of one or the product of its earlier exchanges, and the other a co-reactant, etchant, by-product or radical that it may meet. Such reactions run where doses overlap, and are only analogues of those on a surface. The reaction was listed by rule, so the same pair may react faster in another way, and its molecules may never have been made. Each is taken as a monomer, though some, such as BH3 and many of Al's, dimerise. Formulas show which atoms are joined, and no multiple bonds.", "method": {"program": "PySCF 2.15.1, in Gaussian basis sets with density fitting. Elements beyond Kr have scalar-relativistic core potentials, and lighter ones no relativity.", "search": "The learned potential OrbMol-v2 searched each molecule's shapes, conformers and spins. It sought the path from random guesses with the bonds half made, and by drawing the free molecules together, and followed each saddle down on both sides. Isomers of one complex are taken to interconvert freely.", "structures": "The lowest few forms of each molecule and the lowest path's saddles were relaxed in ωB97X-D3(BJ), in def2-TZVP with def2-SVP on C and H. So were that path's intermediates, and the reactants' complex and the deepest one where the potential binds them by over 34 kJ/mol, in one whole spin. That functional also gave the harmonic vibrations (by finite differences), the dipoles, the Mayer bond orders and the Hirshfeld charges, whose free atoms are spherical, spin-restricted Hartree–Fock ones.", "energies": "Single points on those structures in def2-TZVPD, with no counterpoise correction. ωB97M-V is the main method, and each molecule has the spin that is lowest in it. Open shells are unrestricted, and so is a singlet saddle, pair's complex or molecule with a partly filled d shell, where ωB97X-D3(BJ) finds that lower. Those states were tested for stability only in that functional, from which the others start. The d⁰ molecules of Cr, Ru and Os were tested too, unless a doubt says otherwise, but are taken as open shells only where all four functionals prefer that by 8 kJ/mol or more, since exact exchange favours it. Other singlet molecules are restricted and untested. r²SCAN has no exact exchange, and usually puts barriers too low. Spin–orbit coupling is left out, but for the levels of free O, OH and halogen atoms, which are from separate first-order PBE0 runs in our DFT code.", "thermal_terms": "Ideal gases at 1 bar, of rigid rotors with unscaled harmonic vibrations, each in one conformer. The entropy of modes under about 100 cm⁻¹ is damped by Grimme's formula. All the methods share these terms.", "rates": "Transition-state theory from the free reactants over each saddle, with Eckart's tunnelling. That is in series with their meeting, as hard spheres 5 Å across, and with the products' parting, by detailed balance with such a meeting (or for a single product, with its falling apart at kT/h). They're forward rates, in the limit of high pressure, with any complex in a steady state. An error of 10 kJ/mol changes one eightfold at 300 °C. The shared entropies' error can be tenfold too, and isn't in the spread."}, "known_errors": ["Against measurements on small molecules, ωB97M-V missed three of our five marks. Its reaction enthalpies are off by 7 kJ/mol on average (8%) in 27 cases with no transition metal, which passed, and by 20 (24%) in 14 with one, which missed. Its 16 rates of abstraction are off threefold on average, which passed. Its 12 other rates are off twentyfold, and their changes between like cases by 106%, which missed. The worst are its only two of transition metals: Ti(NMe2)4 with NH3 is ten million times too slow, for no known reason, and Fe(CO)4 with H2, which changes spin, 20,000 times too fast. Its 20 activation energies are off by 7 kJ/mol (42%), which missed. In that order CCSD(T), which lacks that Ti case, is off by 6%, 16%, elevenfold, eightfold and 21%. Four more cases have no calculated rate. Nearly all the rates are of silanes and germanes, and none is of Mo, W, Ru, Rh or Ir, nor of an exchange between centres, a silylation, an addition to an oxo or a transfer of O.", "In 47 random cases with a rate, most of them small, a separate search from other random starts gave one over ten times higher in 1 (2%), by 300,000 times, and over ten times lower in 2.", "DFT refines only the potential's lowest saddle for a stage, unless that fails. "], "molecules": {"SiH(N(CH3)2)3": {"spin": "singlet", "reacting_bonds": ["Si–N 1.72 Å, order 1.14"], "charges_e": ["Si +0.41"], "dipole_D": 1.03, "symmetry_number": 3}, "PH3": {"spin": "singlet", "reacting_bonds": ["H–P 1.42 Å, order 0.98"], "dipole_D": 0.72, "symmetry_number": 3}, "CH3N(CH3)SiH(PH2)N(CH3)CH3": {"spin": "singlet", "reacting_bonds": ["Si–P 2.25 Å, order 1.05"], "charges_e": ["Si +0.34"], "dipole_D": 1.73, "symmetry_number": 1}, "HN(CH3)2": {"spin": "singlet", "reacting_bonds": ["H–N 1.01 Å, order 0.98"], "dipole_D": 1.07, "symmetry_number": 1}}, "reaction_enthalpy_at_298_K_kJ_mol": {"ωB97M-V": 57.1, "PW6B95-D3(BJ)": 48.4, "PBE0-D3(BJ)": 42.0, "r²SCAN-D4": 48.6, "range": "15.1 kJ/mol, 31% of their mean size", "signs": "agree"}, "of_which_zero_point_kJ_mol": 9.8, "reaction_entropy_at_298_K_J_mol_K": 33.6, "ωB97M-V_reaction_free_energy_at_1_bar_kJ_mol": {"100 °C": 44.4, "200 °C": 40.8, "300 °C": 37.1, "400 °C": 33.4}, "paths": [{"whole_spin": "singlet", "tries": 160, "path": "The lowest found. A lower one may exist.", "stages": [{"saddle_between": "the reactants' complex and the products' complex, by descents on the potential, whose saddle is like this one", "imaginary_mode_cm-1": "161i", "enthalpy_over_the_free_reactants_at_298_K_kJ_mol": {"ωB97M-V": 138.2, "PW6B95-D3(BJ)": 133.2, "PBE0-D3(BJ)": 124.7, "r²SCAN-D4": 130.9, "range": "13.5 kJ/mol, 10% of their mean size", "signs": "agree"}, "of_which_zero_point_kJ_mol": 14.1, "entropy_at_298_K_J_mol_K": -164.5, "parting": ["Si–N 1.88 Å, order 0.71", "H–P 2.20 Å, order 0.34"], "forming": ["Si–P 3.01 Å, order 0.42", "H–N 1.07 Å, order 0.74"], "charge_on_the_first_reactants_atoms_e": 0.36, "structure_Å": "C 0.00 0.00 0.00; H 0.29 0.37 -0.99; H -0.64 -0.89 -0.11; H 0.91 -0.27 0.56; N -0.72 1.06 0.73; C -1.12 0.65 2.09; H -1.80 1.41 2.49; H -1.63 -0.32 2.06; H -0.22 0.57 2.72; Si 0.12 2.74 0.79; H -0.55 3.57 1.79; N 1.61 2.41 1.60; C 1.84 2.76 2.99; H 0.95 3.27 3.40; H 2.70 3.44 3.10; H 2.04 1.87 3.61; C 2.77 1.80 0.98; H 2.57 1.59 -0.08; H 3.04 0.85 1.47; H 3.65 2.46 1.03; N 0.57 3.14 -0.81; C 1.60 4.15 -0.99; H 2.16 4.31 -0.06; H 1.17 5.12 -1.31; H 2.33 3.84 -1.77; C -0.22 2.95 -2.01; H -0.97 2.16 -1.88; H 0.44 2.67 -2.85; H -0.77 3.87 -2.29; P -2.73 3.30 0.00; H -3.51 2.98 1.15; H -1.60 1.42 0.25; H -3.51 2.50 -0.89"}]}], "rates": {"°C": [100, 200, 300, 400], "log10_rate_constant_cm3_per_molecule_and_s": {"ωB97M-V": [-34.3, -30.0, -27.1, -25.0], "PW6B95-D3(BJ)": [-33.6, -29.4, -26.6, -24.6], "PBE0-D3(BJ)": [-32.4, -28.5, -25.9, -24.0], "r²SCAN-D4": [-33.3, -29.2, -26.4, -24.5], "range": [1.9, 1.5, 1.2, 1.0]}, "ωB97M-V_log10_chance_per_collision": [-24.9, -20.6, -17.8, -15.8], "ωB97M-V_limited_at_300_°C_by": "a saddle", "ωB97M-V_tunnelling_factor_at_the_highest_saddle": [1.0, 1.0, 1.0, 1.0]}, "run_times": ["search over shapes, conformers and spins, with the learned potential OrbMol-v2 (29 atoms): 83 s on 16 vCPUs (AMD EPYC).", "ωB97X-D3(BJ) relaxations and vibrations, and single points in four functionals, in PySCF (29 atoms): 1,733 s on 16 vCPUs (AMD EPYC).", "search over shapes, conformers and spins, with the learned potential OrbMol-v2, 3 runs (4 to 23 atoms): 14 to 55 s each on 4 vCPUs (AMD EPYC, Intel Xeon).", "ωB97X-D3(BJ) relaxations and vibrations, and single points in four functionals, in PySCF, 2 runs (4 to 10 atoms): 21 to 95 s each on 4 vCPUs (AMD EPYC).", "ωB97X-D3(BJ) relaxations and vibrations, and single points in four functionals, in PySCF (23 atoms): 2,381 s on 8 vCPUs (AMD EPYC).", "search for a reaction's path, with the learned potential OrbMol-v2, 2 runs (33 atoms): 1,235 to 1,259 s each on 16 vCPUs (Intel Xeon).", "ωB97X-D3(BJ) saddle search and vibrations, and single points in four functionals, in PySCF (33 atoms): 2,805 s on 16 vCPUs (AMD EPYC)."]}